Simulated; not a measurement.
{"formula": "Ba2Bi2Si4O13", "space_group": "C2/c", "property": "orbital make-up of the electronic states", "method": {"name": "r²SCAN, with Löwdin's projections of the states", "program": "our DFT code", "known_error": "In our tests on 61 crystals, our DFT code and VASP agreed within 0.05 eV on a centre and 1 point on a share nine times in ten, but another choice of orbitals often changes a share by 10 to 60% of itself, and typically moves a centre by 0.1 eV, or by 0.3 for an early metal's d and 0.7 for a metal's p."}, "notes": ["Our DFT code projects the states on free atoms' orbitals, made orthogonal by Löwdin's method, and our own script averages over energy, so counts and shares are approximate.", "A shell's centre is the mean energy of the middle 80% of its filled states, over all its element's atoms, and its marks are the means around their 10% and 90% points. Its count includes its share of the bonds, so a formally empty shell has one too.", "What a shell has below the lowest energy that is counted, as in the 2s bands of N, O and F, is left out, so its count can be short.", "Energies are from the valence-band top, and states are counted down to −12 eV, or −17 for Ba 5p and Bi 6s. A shell may have gaps between its marks, so its centre is a mean and needn't be a level. Weight in a distant band can pull a mark far out, and the centre too.", "The shares of the highest filled and the lowest empty state are means over any states that are degenerate with them. Those within 0.3 eV can differ, since a flatter band nearby can outweigh that state.", "The rest of the states lies in shells that aren't named, such as most elements' outer s, or in no orbital, as between the atoms. Most metals' empty p shells aren't projected on, so their neighbours' counts and shares take in part of that weight.", "The empty d shell of Ba is projected on for the shares, and not for the counts.", "The d shell of Ba is wide enough to take in part of the neighbours' states, so its weight in the filled states can be too high.", "These states are calculated without spin–orbit coupling, which would split Ba 5p and Bi 6p.", "The remaining notes are on the crystal's structure and ground state.", "With spin–orbit coupling a gap in r²SCAN is usually too narrow, so it needn't be nearer the real one than the gap without."], "caution": "The crystal's structure or ground state is in some doubt; see the notes after the results.", "values": {"filled_shells": {"Ba 5p": {"electrons_per_atom": 5.9, "centre_eV": -10.64, "lower_mark_eV": -10.8, "upper_mark_eV": -9.7}, "Bi 6s": {"electrons_per_atom": 1.8, "centre_eV": -7.86, "lower_mark_eV": -9.7, "upper_mark_eV": -0.4}, "Bi 6p": {"electrons_per_atom": 1.3, "centre_eV": -3.9, "lower_mark_eV": -5.6, "upper_mark_eV": -1.6}, "Si 3p": {"electrons_per_atom": 0.9, "centre_eV": -4.52, "lower_mark_eV": -7.6, "upper_mark_eV": -2.2}, "O 2p": {"electrons_per_atom": 5.2, "centre_eV": -2.78, "lower_mark_eV": -6.2, "upper_mark_eV": -0.9}}, "shares_within_0.3_eV_of_the_valence_band_top_percent": {"O 2p": 78, "Bi 6s": 13, "Bi 6p": 3, "Ba 5d": 1, "Si 3p": 1, "the rest": 3}, "shares_within_0.3_eV_of_the_conduction_band_bottom_percent": {"Bi 6p": 56, "O 2p": 14, "Ba 5d": 5, "Si 3p": 4, "Bi 6s": 3, "the rest": 19}, "shares_of_the_highest_filled_state_percent": {"O 2p": 79, "Bi 6s": 14, "Bi 6p": 3, "Ba 5d": 1, "Si 3p": 1, "the rest": 3}, "shares_of_the_lowest_empty_state_percent": {"Bi 6p": 56, "O 2p": 14, "Ba 5d": 5, "Si 3p": 4, "Bi 6s": 3, "the rest": 17}}, "structure": {"cell": {"a": 13.244, "b": 5.481, "c": 17.111, "beta": 102.69}, "sites": [["Ba", "8f", 0.1763, 0.0057, 0.3273], ["Bi", "8f", 0.1205, 0.0425, 0.0777], ["Si", "8f", 0.061, 0.4435, 0.6793], ["Si", "8f", 0.1318, 0.4673, 0.4516], ["O", "4e", 0, 0.6308, 0.25], ["O", "8f", 0.0248, 0.391, 0.9044], ["O", "8f", 0.1052, 0.2819, 0.1897], ["O", "8f", 0.1083, 0.1783, 0.4555], ["O", "8f", 0.152, 0.2449, 0.6844], ["O", "8f", 0.1694, 0.4073, 0.0381], ["O", "8f", 0.2124, 0.4946, 0.8915]], "relaxed_in": "r²SCAN", "starting_structure": "a guess, made by putting other elements into another crystal's structure, and relaxing or resizing it with learned potentials"}, "ground_state": {"method": "r²SCAN", "program": "our DFT code", "energy_above_hull_meV_per_atom": 0, "magnetic_order": "none"}, "notes_on_the_results": {"notes": ["The highest energy at which Ba 5p holds most of the states is −10.49 eV, and the next band begins 0.60 eV above that.", "The remaining notes are on the crystal's structure and ground state.", "The ground state's band edges weren't searched for again with spin–orbit coupling, so its gap with that may be too wide.", "Without spin–orbit coupling, a wide gap in r²SCAN of an oxide of Bi is typically within about 10% of the measured edge of absorption."]}, "run_times": {"this_property": ["Our DFT code, r²SCAN single point with density of states, 2 runs (42 atoms, 75 k-points, 484-point k-mesh for the density of states): 2.3 to 2.4 min each on 16 vCPUs (AMD EPYC).", "Of these, the runs added for the analysis of the shells (methods run: r²SCAN) used 38 vCPU-minutes.", "Of these, the runs added for the analysis of the band edges (methods run: r²SCAN) used 37 vCPU-minutes.", "A calculation may also rest on runs that weren't added for it."]}}